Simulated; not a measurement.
{"series": "Diffusion of W in place of Al, with one Al vacancy, along grain boundaries of RhAl (CsCl type)", "what_changes": "the boundary", "about": "These values are gathered from the members' own records, and the series may have further members that aren't given here. A pair of members is compared in the methods that have both. The methods disagree on it if two put it in opposite orders, each by more than any stated margin, and it's otherwise too close to tell if one is within that margin. Signs are counted likewise. A percentage is null where the mean size is within the margin. Agreement between methods doesn't show that they're right.", "quantities": [{"quantity": "migration barrier in the easiest direction, in eV", "methods_and_checks": ["r²SCAN forms and saddles in the DFT code, from a learned potential's search, with the other methods as single points on those structures, scaled to their own lattices. They're at 0 K, with one defect in a small periodic cell. Each migration barrier counts from the lowest state in its own cell, so a boundary that binds the mover can have a higher one than the crystal and still carry more. A migration barrier leaves out the cost of forming the defect. Antisites weren't sought beside a guest, while one of the host's own defects stands for any small group that was found with that atom less or more. Too few measurements could be compared to pass or fail our migration barriers in conducting compounds. The mean error of r²SCAN was 1.56 eV for 3 loosely measured activation energies of guests in films of TiN (205% of their size, with all of ours too high). Such measurements disagree widely, and a film may have open gaps between its grains."], "members": [{"member": "Σ3 (112)[1-10] symmetric tilt boundary", "note": "For W in place of Al, with one Al vacancy, at the boundary: its route along [1-10] passes a form with an atom on another element's site, and such routes weren't sought systematically.", "r²SCAN": 3.01, "PBEsol": 2.9, "RPBE": 2.67}, {"member": "Σ5 (310)[001] symmetric tilt boundary", "note": "For W in place of Al, with one Al vacancy, at the boundary: the final single point at its highest point along [001] is magnetic, which lowers it by 0.09 eV in r²SCAN, and it wasn't relaxed in that state.", "r²SCAN": 1.83, "PBEsol": 1.95, "RPBE": 1.71}, {"member": "Σ3 (111)[1-10] symmetric tilt boundary", "r²SCAN": 2.69, "PBEsol": 2.87, "RPBE": 2.51}], "agreement": {"margin": 0.05, "all methods": {"on_each_member's_sign": {"agree": 3, "disagree": 0}, "on_each_pair's_order": {"agree": 2, "disagree": 0, "too_close_to_tell": 1}}, "PBEsol against r²SCAN": {"on_each_member's_sign": {"agree": 3, "disagree": 0}, "on_each_pair's_order": {"agree": 2, "disagree": 0, "too_close_to_tell": 1}, "mean_difference": 0.0633, "mean_absolute_difference_as_percent_of_the_mean_size": 5.4, "mean_absolute_difference_in_changes_between_members_as_percent_of_their_mean_size": 24.6}, "RPBE against r²SCAN": {"on_each_member's_sign": {"agree": 3, "disagree": 0}, "on_each_pair's_order": {"agree": 3, "disagree": 0}, "mean_difference": -0.213, "mean_absolute_difference_as_percent_of_the_mean_size": 8.5, "mean_absolute_difference_in_changes_between_members_as_percent_of_their_mean_size": 18.6}}}, {"quantity": "segregation energy of the lowest state, in eV (negative where it's bound)", "methods_and_checks": ["r²SCAN forms and saddles in the DFT code, from a learned potential's search, with the other methods as single points on those structures, scaled to their own lattices. They're at 0 K, with one defect in a small periodic cell. Each migration barrier counts from the lowest state in its own cell, so a boundary that binds the mover can have a higher one than the crystal and still carry more. A migration barrier leaves out the cost of forming the defect. Antisites weren't sought beside a guest, while one of the host's own defects stands for any small group that was found with that atom less or more. Too few measurements could be compared to pass or fail our migration barriers in conducting compounds. The mean error of r²SCAN was 1.56 eV for 3 loosely measured activation energies of guests in films of TiN (205% of their size, with all of ours too high). Such measurements disagree widely, and a film may have open gaps between its grains. "], "members": [{"member": "Σ3 (112)[1-10] symmetric tilt boundary", "note": "For W in place of Al, with one Al vacancy, at the boundary: its route along [1-10] passes a form with an atom on another element's site, and such routes weren't sought systematically. For W in place of Al, with one Al vacancy, in the perfect crystal: the final single point at its highest point in any direction is magnetic, which lowers it by 0.06 eV in r²SCAN, and it wasn't relaxed in that state.", "r²SCAN": -0.61, "PBEsol": -0.66, "RPBE": -0.55}, {"member": "Σ5 (310)[001] symmetric tilt boundary", "note": "For W in place of Al, with one Al vacancy, at the boundary: the final single point at its highest point along [001] is magnetic, which lowers it by 0.09 eV in r²SCAN, and it wasn't relaxed in that state. For W in place of Al, with one Al vacancy, in the perfect crystal: the final single point at its highest point in any direction is magnetic, which lowers it by 0.06 eV in r²SCAN, and it wasn't relaxed in that state.", "r²SCAN": -1.3, "PBEsol": -1.29, "RPBE": -1.09}, {"member": "Σ3 (111)[1-10] symmetric tilt boundary", "note": "For W in place of Al, with one Al vacancy, in the perfect crystal: the final single point at its highest point in any direction is magnetic, which lowers it by 0.06 eV in r²SCAN, and it wasn't relaxed in that state.", "r²SCAN": -1.33, "PBEsol": -1.5, "RPBE": -1.27}], "agreement": {"margin": 0.05, "all methods": {"on_each_member's_sign": {"agree": 3, "disagree": 0}, "on_each_pair's_order": {"agree": 2, "disagree": 0, "too_close_to_tell": 1}}, "PBEsol against r²SCAN": {"on_each_member's_sign": {"agree": 3, "disagree": 0}, "on_each_pair's_order": {"agree": 2, "disagree": 0, "too_close_to_tell": 1}, "mean_difference": -0.07, "mean_absolute_difference_as_percent_of_the_mean_size": 7.1, "mean_absolute_difference_in_changes_between_members_as_percent_of_their_mean_size": 25.0}, "RPBE against r²SCAN": {"on_each_member's_sign": {"agree": 3, "disagree": 0}, "on_each_pair's_order": {"agree": 2, "disagree": 0, "too_close_to_tell": 1}, "mean_difference": 0.11, "mean_absolute_difference_as_percent_of_the_mean_size": 10.2, "mean_absolute_difference_in_changes_between_members_as_percent_of_their_mean_size": 20.8}}}, {"quantity": "migration barrier in the easiest direction less the perfect crystal's, in eV", "methods_and_checks": ["r²SCAN forms and saddles in the DFT code, from a learned potential's search, with the other methods as single points on those structures, scaled to their own lattices. They're at 0 K, with one defect in a small periodic cell. Each migration barrier counts from the lowest state in its own cell, so a boundary that binds the mover can have a higher one than the crystal and still carry more. A migration barrier leaves out the cost of forming the defect. Antisites weren't sought beside a guest, while one of the host's own defects stands for any small group that was found with that atom less or more. Too few measurements could be compared to pass or fail our migration barriers in conducting compounds. The mean error of r²SCAN was 1.56 eV for 3 loosely measured activation energies of guests in films of TiN (205% of their size, with all of ours too high). Such measurements disagree widely, and a film may have open gaps between its grains."], "members": [{"member": "Σ3 (112)[1-10] symmetric tilt boundary", "note": "For W in place of Al, with one Al vacancy, at the boundary: its route along [1-10] passes a form with an atom on another element's site, and such routes weren't sought systematically. For W in place of Al, with one Al vacancy, in the perfect crystal: the final single point at its highest point in any direction is magnetic, which lowers it by 0.06 eV in r²SCAN, and it wasn't relaxed in that state.", "r²SCAN": -0.74, "PBEsol": -0.79, "RPBE": -0.71}, {"member": "Σ5 (310)[001] symmetric tilt boundary", "note": "For W in place of Al, with one Al vacancy, at the boundary: the final single point at its highest point along [001] is magnetic, which lowers it by 0.09 eV in r²SCAN, and it wasn't relaxed in that state. For W in place of Al, with one Al vacancy, in the perfect crystal: the final single point at its highest point in any direction is magnetic, which lowers it by 0.06 eV in r²SCAN, and it wasn't relaxed in that state.", "r²SCAN": -1.91, "PBEsol": -1.74, "RPBE": -1.66}, {"member": "Σ3 (111)[1-10] symmetric tilt boundary", "note": "For W in place of Al, with one Al vacancy, in the perfect crystal: the final single point at its highest point in any direction is magnetic, which lowers it by 0.06 eV in r²SCAN, and it wasn't relaxed in that state.", "r²SCAN": -1.06, "PBEsol": -0.82, "RPBE": -0.86}], "agreement": {"margin": 0.05, "all methods": {"on_each_member's_sign": {"agree": 3, "disagree": 0}, "on_each_pair's_order": {"agree": 2, "disagree": 0, "too_close_to_tell": 1}}, "PBEsol against r²SCAN": {"on_each_member's_sign": {"agree": 3, "disagree": 0}, "on_each_pair's_order": {"agree": 2, "disagree": 0, "too_close_to_tell": 1}, "mean_difference": 0.12, "mean_absolute_difference_as_percent_of_the_mean_size": 12.4, "mean_absolute_difference_in_changes_between_members_as_percent_of_their_mean_size": 24.8}, "RPBE against r²SCAN": {"on_each_member's_sign": {"agree": 3, "disagree": 0}, "on_each_pair's_order": {"agree": 3, "disagree": 0}, "mean_difference": 0.16, "mean_absolute_difference_as_percent_of_the_mean_size": 12.9, "mean_absolute_difference_in_changes_between_members_as_percent_of_their_mean_size": 18.8}}}, {"quantity": "activation energy of that mover's dilute flux in the easiest direction less the perfect crystal's, in eV (with the segregation energy counted)", "methods_and_checks": ["r²SCAN forms and saddles in the DFT code, from a learned potential's search, with the other methods as single points on those structures, scaled to their own lattices. They're at 0 K, with one defect in a small periodic cell. Each migration barrier counts from the lowest state in its own cell, so a boundary that binds the mover can have a higher one than the crystal and still carry more. A migration barrier leaves out the cost of forming the defect. Antisites weren't sought beside a guest, while one of the host's own defects stands for any small group that was found with that atom less or more. Too few measurements could be compared to pass or fail our migration barriers in conducting compounds. The mean error of r²SCAN was 1.56 eV for 3 loosely measured activation energies of guests in films of TiN (205% of their size, with all of ours too high). Such measurements disagree widely, and a film may have open gaps between its grains. "], "members": [{"member": "Σ3 (112)[1-10] symmetric tilt boundary", "note": "For W in place of Al, with one Al vacancy, at the boundary: its route along [1-10] passes a form with an atom on another element's site, and such routes weren't sought systematically. For W in place of Al, with one Al vacancy, in the perfect crystal: the final single point at its highest point in any direction is magnetic, which lowers it by 0.06 eV in r²SCAN, and it wasn't relaxed in that state.", "r²SCAN": -1.35, "PBEsol": -1.44, "RPBE": -1.25}, {"member": "Σ5 (310)[001] symmetric tilt boundary", "note": "For W in place of Al, with one Al vacancy, at the boundary: the final single point at its highest point along [001] is magnetic, which lowers it by 0.09 eV in r²SCAN, and it wasn't relaxed in that state. For W in place of Al, with one Al vacancy, in the perfect crystal: the final single point at its highest point in any direction is magnetic, which lowers it by 0.06 eV in r²SCAN, and it wasn't relaxed in that state.", "r²SCAN": -3.21, "PBEsol": -3.04, "RPBE": -2.75}, {"member": "Σ3 (111)[1-10] symmetric tilt boundary", "note": "For W in place of Al, with one Al vacancy, in the perfect crystal: the final single point at its highest point in any direction is magnetic, which lowers it by 0.06 eV in r²SCAN, and it wasn't relaxed in that state.", "r²SCAN": -2.38, "PBEsol": -2.33, "RPBE": -2.13}], "agreement": {"margin": 0.05, "all methods": {"on_each_member's_sign": {"agree": 3, "disagree": 0}, "on_each_pair's_order": {"agree": 3, "disagree": 0}}, "PBEsol against r²SCAN": {"on_each_member's_sign": {"agree": 3, "disagree": 0}, "on_each_pair's_order": {"agree": 3, "disagree": 0}, "mean_difference": 0.0433, "mean_absolute_difference_as_percent_of_the_mean_size": 4.5, "mean_absolute_difference_in_changes_between_members_as_percent_of_their_mean_size": 14.0}, "RPBE against r²SCAN": {"on_each_member's_sign": {"agree": 3, "disagree": 0}, "on_each_pair's_order": {"agree": 3, "disagree": 0}, "mean_difference": 0.27, "mean_absolute_difference_as_percent_of_the_mean_size": 11.7, "mean_absolute_difference_in_changes_between_members_as_percent_of_their_mean_size": 19.4}}}]}